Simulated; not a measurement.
{"series": "On fluorinated α-Al₂O₃(0001), with 10.2 F per nm², one Al atom takes one THF after another", "what_changes": "their number", "about": "These values are gathered from the members' own records, and the series may have further members that aren't given here. A pair of members is compared in the methods that have both. The methods disagree on it if two put it in opposite orders, each by more than any stated margin, and it's otherwise too close to tell if one is within that margin. Signs are counted likewise. A percentage is null where the mean size is within the margin. Agreement between methods doesn't show that they're right.", "quantities": [{"quantity": "the energy to take up the last ligand, in eV", "methods_and_checks": ["A model of a step in thermal atomic layer etching. Materials and reagents are varied systematically, so this pair needn't be a known or workable etch. Each value is the energy of its equation's right side less the left, so a large positive one is a very unfavourable step. What isn't in square brackets is a gas. Each gas is the one written molecule, though some would condense or form dimers, as those of Al and Ga do strongly. Plane-wave PAW DFT, with no zero-point terms. Learned potentials proposed the structures, r²SCAN+rVV10 converged them, and any other method is a single point on those. RPBE has no dispersion term, so can put a state that dispersion binds, as it does a large adsorbed molecule, far too high. This sort of step hasn't been checked against measurements on surfaces. With two or more ligands on the atom, one search alone can miss a far lower form. "], "members": [{"member": "1", "note": "[surface] + THF → [Al with 1 THF]. It starts from a rebuilt surface, 0.97 eV below the prepared one in r²SCAN+rVV10, in which the Al atom has moved 5.5 Å and has 3 F and 3 O as neighbours. With 1 THF, 1 of the surface's own F has gone to a new site, and that state's energy includes this, on which the methods can differ much. THF is tetrahydrofuran. Its own record lists a doubt.", "r²SCAN+rVV10": -2.12, "HSE06-D3(BJ)": -2.06, "rev-vdW-DF2": -1.92, "RPBE": -1.13, "ωB97M-V": -2.12}, {"member": "2", "note": "[Al with 1 THF] + THF → [Al with 2 THF]. It starts from a rebuilt surface, 0.97 eV below the prepared one in r²SCAN+rVV10, in which the Al atom has moved 5.5 Å and has 3 F and 3 O as neighbours. With 1 THF, 1 of the surface's own F has gone to a new site, and that state's energy includes this, on which the methods can differ much. With 2 THF, 2 of the surface's own F have gone to new sites, and that state's energy includes this, on which the methods can differ much. THF is tetrahydrofuran. By a learned potential, the surface with 2 THF on its Al atom is metastable by about 1.2 eV. Its own record lists a doubt.", "r²SCAN+rVV10": -0.51, "HSE06-D3(BJ)": -0.37, "rev-vdW-DF2": -0.33, "RPBE": 0.88, "ωB97M-V": -0.57}], "agreement": {"margin": 0.03, "all methods but RPBE": {"on_each_member's_sign": {"agree": 2, "disagree": 0}, "on_each_pair's_order": {"agree": 1, "disagree": 0}}, "all methods": {"on_each_member's_sign": {"agree": 1, "disagree": 1}, "on_each_pair's_order": {"agree": 1, "disagree": 0}}, "HSE06-D3(BJ) against r²SCAN+rVV10": {"on_each_member's_sign": {"agree": 2, "disagree": 0}, "on_each_pair's_order": {"agree": 1, "disagree": 0}, "mean_difference": 0.1, "mean_absolute_difference_as_percent_of_the_mean_size": 7.6, "mean_absolute_difference_in_changes_between_members_as_percent_of_their_mean_size": 5.0}, "rev-vdW-DF2 against r²SCAN+rVV10": {"on_each_member's_sign": {"agree": 2, "disagree": 0}, "on_each_pair's_order": {"agree": 1, "disagree": 0}, "mean_difference": 0.19, "mean_absolute_difference_as_percent_of_the_mean_size": 14.4, "mean_absolute_difference_in_changes_between_members_as_percent_of_their_mean_size": 1.2}, "ωB97M-V against r²SCAN+rVV10": {"on_each_member's_sign": {"agree": 2, "disagree": 0}, "on_each_pair's_order": {"agree": 1, "disagree": 0}, "mean_difference": -0.03, "mean_absolute_difference_as_percent_of_the_mean_size": 2.3, "mean_absolute_difference_in_changes_between_members_as_percent_of_their_mean_size": 3.7}, "RPBE against r²SCAN+rVV10": {"on_each_member's_sign": {"agree": 1, "disagree": 1}, "on_each_pair's_order": {"agree": 1, "disagree": 0}, "mean_difference": 1.19, "mean_absolute_difference_as_percent_of_the_mean_size": 90.5, "mean_absolute_difference_in_changes_between_members_as_percent_of_their_mean_size": 24.8}}}, {"quantity": "the energy for the atom to leave with its ligands, in eV", "methods_and_checks": ["A model of a step in thermal atomic layer etching. Materials and reagents are varied systematically, so this pair needn't be a known or workable etch. Each value is the energy of its equation's right side less the left, so a large positive one is a very unfavourable step. What isn't in square brackets is a gas. Each gas is the one written molecule, though some would condense or form dimers, as those of Al and Ga do strongly. Plane-wave PAW DFT, with no zero-point terms. Learned potentials proposed the structures, r²SCAN+rVV10 converged them, and any other method is a single point on those. RPBE has no dispersion term, so can put a state that dispersion binds, as it does a large adsorbed molecule, far too high. This sort of step hasn't been checked against measurements on surfaces. With two or more ligands on the atom, one search alone can miss a far lower form. "], "members": [{"member": "1", "note": "[Al with 1 THF] → [vacancy] + AlF₃(THF). It starts from a rebuilt surface, 0.97 eV below the prepared one in r²SCAN+rVV10, in which the Al atom has moved 5.5 Å and has 3 F and 3 O as neighbours. With 1 THF, 1 of the surface's own F has gone to a new site, and that state's energy includes this, on which the methods can differ much. Its own record lists a doubt.", "r²SCAN+rVV10": 4.77, "HSE06-D3(BJ)": 4.66, "rev-vdW-DF2": 4.21, "RPBE": 2.75, "ωB97M-V": 4.68}, {"member": "2", "note": "[Al with 2 THF] → [vacancy] + AlF₃(THF)₂. It starts from a rebuilt surface, 0.97 eV below the prepared one in r²SCAN+rVV10, in which the Al atom has moved 5.5 Å and has 3 F and 3 O as neighbours. With 2 THF, 2 of the surface's own F have gone to new sites, and that state's energy includes this, on which the methods can differ much. By a learned potential, the surface with 2 THF on its Al atom is metastable by about 1.2 eV. Its own record lists a doubt.", "r²SCAN+rVV10": 4.46, "HSE06-D3(BJ)": 4.37, "rev-vdW-DF2": 3.88, "RPBE": 1.71, "ωB97M-V": 4.45}], "agreement": {"margin": 0.03, "all methods but RPBE": {"on_each_member's_sign": {"agree": 2, "disagree": 0}, "on_each_pair's_order": {"agree": 1, "disagree": 0}}, "all methods": {"on_each_member's_sign": {"agree": 2, "disagree": 0}, "on_each_pair's_order": {"agree": 1, "disagree": 0}}, "HSE06-D3(BJ) against r²SCAN+rVV10": {"on_each_member's_sign": {"agree": 2, "disagree": 0}, "on_each_pair's_order": {"agree": 1, "disagree": 0}, "mean_difference": -0.1, "mean_absolute_difference_as_percent_of_the_mean_size": 2.2, "mean_absolute_difference_in_changes_between_members_as_percent_of_their_mean_size": 6.5}, "rev-vdW-DF2 against r²SCAN+rVV10": {"on_each_member's_sign": {"agree": 2, "disagree": 0}, "on_each_pair's_order": {"agree": 1, "disagree": 0}, "mean_difference": -0.57, "mean_absolute_difference_as_percent_of_the_mean_size": 12.4, "mean_absolute_difference_in_changes_between_members_as_percent_of_their_mean_size": 6.5}, "ωB97M-V against r²SCAN+rVV10": {"on_each_member's_sign": {"agree": 2, "disagree": 0}, "on_each_pair's_order": {"agree": 1, "disagree": 0}, "mean_difference": -0.05, "mean_absolute_difference_as_percent_of_the_mean_size": 1.1, "mean_absolute_difference_in_changes_between_members_as_percent_of_their_mean_size": 25.8}, "RPBE against r²SCAN+rVV10": {"on_each_member's_sign": {"agree": 2, "disagree": 0}, "on_each_pair's_order": {"agree": 1, "disagree": 0}, "mean_difference": -2.38, "mean_absolute_difference_as_percent_of_the_mean_size": 51.7, "mean_absolute_difference_in_changes_between_members_as_percent_of_their_mean_size": 235.5}}}, {"quantity": "the energy of the whole removal from this site, in eV", "methods_and_checks": ["A model of a step in thermal atomic layer etching. Materials and reagents are varied systematically, so this pair needn't be a known or workable etch. Each value is the energy of its equation's right side less the left, so a large positive one is a very unfavourable step. What isn't in square brackets is a gas. Each gas is the one written molecule, though some would condense or form dimers, as those of Al and Ga do strongly. Plane-wave PAW DFT, with no zero-point terms. Learned potentials proposed the structures, r²SCAN+rVV10 converged them, and any other method is a single point on those. RPBE has no dispersion term, so can put a state that dispersion binds, as it does a large adsorbed molecule, far too high. This sort of step hasn't been checked against measurements on surfaces. With two or more ligands on the atom, one search alone can miss a far lower form. "], "members": [{"member": "1", "note": "[surface] + THF → [vacancy] + AlF₃(THF). It starts from a rebuilt surface, 0.97 eV below the prepared one in r²SCAN+rVV10, in which the Al atom has moved 5.5 Å and has 3 F and 3 O as neighbours. Its own record lists a doubt.", "r²SCAN+rVV10": 2.65, "HSE06-D3(BJ)": 2.6, "rev-vdW-DF2": 2.29, "RPBE": 1.62, "ωB97M-V": 2.56}, {"member": "2", "note": "[surface] + 2 THF → [vacancy] + AlF₃(THF)₂. It starts from a rebuilt surface, 0.97 eV below the prepared one in r²SCAN+rVV10, in which the Al atom has moved 5.5 Å and has 3 F and 3 O as neighbours. Its own record lists a doubt.", "r²SCAN+rVV10": 1.82, "HSE06-D3(BJ)": 1.93, "rev-vdW-DF2": 1.63, "RPBE": 1.45, "ωB97M-V": 1.76}], "agreement": {"margin": 0.03, "all methods but RPBE": {"on_each_member's_sign": {"agree": 2, "disagree": 0}, "on_each_pair's_order": {"agree": 1, "disagree": 0}}, "all methods": {"on_each_member's_sign": {"agree": 2, "disagree": 0}, "on_each_pair's_order": {"agree": 1, "disagree": 0}}, "HSE06-D3(BJ) against r²SCAN+rVV10": {"on_each_member's_sign": {"agree": 2, "disagree": 0}, "on_each_pair's_order": {"agree": 1, "disagree": 0}, "mean_difference": 0.03, "mean_absolute_difference_as_percent_of_the_mean_size": 3.6, "mean_absolute_difference_in_changes_between_members_as_percent_of_their_mean_size": 19.3}, "rev-vdW-DF2 against r²SCAN+rVV10": {"on_each_member's_sign": {"agree": 2, "disagree": 0}, "on_each_pair's_order": {"agree": 1, "disagree": 0}, "mean_difference": -0.275, "mean_absolute_difference_as_percent_of_the_mean_size": 12.3, "mean_absolute_difference_in_changes_between_members_as_percent_of_their_mean_size": 20.5}, "ωB97M-V against r²SCAN+rVV10": {"on_each_member's_sign": {"agree": 2, "disagree": 0}, "on_each_pair's_order": {"agree": 1, "disagree": 0}, "mean_difference": -0.075, "mean_absolute_difference_as_percent_of_the_mean_size": 3.4, "mean_absolute_difference_in_changes_between_members_as_percent_of_their_mean_size": 3.6}, "RPBE against r²SCAN+rVV10": {"on_each_member's_sign": {"agree": 2, "disagree": 0}, "on_each_pair's_order": {"agree": 1, "disagree": 0}, "mean_difference": -0.7, "mean_absolute_difference_as_percent_of_the_mean_size": 31.3, "mean_absolute_difference_in_changes_between_members_as_percent_of_their_mean_size": 79.5}}}]}